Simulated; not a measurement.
{"material": "R-3c AlF₃(10-14) on R-3m KLuS₂(10-14)", "family": "junctions of semiconductors and insulators", "design": {"substrate": "KLuS2", "film": "AlF3", "fit": 1}, "method": "One abrupt interface between two stoichiometric slabs in vacuum, at 0 K, with the film strained to the substrate. Indices are on the axes of each space group's standard setting. Each crystal was relaxed beforehand in r²SCAN+rVV10 in VASP. The learned potential PET-MAD ranked its faces and endings, and with D3 chose the arrangement, and but for magnetic metals and some other magnets set the film's thinning and inner displacements and each slab's far face, which DFT holds as they are. r²SCAN+rVV10 in our DFT code (PAW, 480 eV, dipole correction) relaxed up to 6 Å on each side of the interface, and the same atoms of each slab alone, for up to three pairs of endings. The values are those of the pair with the highest work of separation less the cost of its two cuts, which is the potential's less what the bare slabs gain in DFT. Band edges are those of the unstrained bulk crystals in HSE06, plus any spin–orbit shift from r²SCAN in VASP, lined up by the atoms' potentials in each slab's middle, and followed to the interface along any field there.", "check_against_measurements": {"summary": "The valence offsets were compared with published measurements on 103 pairs, whatever face was measured, and the conduction offsets on 40, many of them derived from measured gaps. They were 0.91 and 0.93 eV off (root mean square). Half of the valence offsets were within 0.38 eV, but 19 missed by over 1 eV, and the worst by 3.9 eV. Sorted afterwards, those with a face that is said to be made neutral by a partly filled plane, or with a warning of a field, did no better than predicting no change, and those with a gap of over 6 eV were about 1.2 eV off. The work and the dipole are unchecked. About a fifth of the library was added after this comparison: most of its magnets, ordered alloys and semimetals, every crystal of over 24 atoms, and those with Pr, Nd or a noble gas.", "properties": {"valence offset": {"bar": "missed, with a mean error in a change of 0.92 eV, against a bar of 0.35 and 1.76 for predicting no change", "least_change_taken_as_resolved": "0.95 eV"}, "conduction offset": {"bar": "missed, with a mean error in a change of 0.70 eV, against a bar of 0.35 and 1.42 for predicting no change", "least_change_taken_as_resolved": "0.95 eV"}}}, "known_limit": "Where our DFT code holds a lanthanide's 4f shell in the core, it uses pslibrary's PAW files with an added f projector. That projector was set by agreement with VASP, so a repeat in VASP isn't wholly independent. Our DFT code often warns that a k-mesh, which is shifted off Γ, lacks the crystal's symmetry. For 107 bulk crystals with that warning, the HSE06 gaps were within 0.1 eV of VASP's. Its effect on the slabs is untested.", "warnings": ["The 4f electrons of Lu are held in the core, as for a trivalent atom, by pslibrary's PAW files with an added f projector that was set by agreement with VASP.", "Nothing tests how far the two crystals would react in time, or whether this interface could be grown. Other faces, endings or oxygen contents can give very different values."], "caution": "Some of these results are doubtful; see the notes after them.", "substrate": {"formula": "KLuS2", "space_group": "R-3m", "lattice_lengths_A": [3.928, 3.928, 21.756], "face": "(10-14)", "cells_in_the_ending": 1, "outer_planes_before_relaxing": "KLuS, S at 0.4 Å, KLuS at 3.0 Å", "on_the_relaxed_bare_face": "each element's outermost atom lies at a depth of 0.0 Å for K, 0.0 Å for S and 0.5 Å for Lu", "hse06_gap_eV": 3.28, "r2scan_rvv10_gap_without_spin_orbit_coupling_eV": 2.74, "spin_orbit_coupling_included": true, "bare_ionisation_energy_eV": 5.31, "bare_electron_affinity_eV": 2.03}, "film": {"formula": "AlF3", "space_group": "R-3c", "lattice_lengths_A": [4.795, 4.795, 12.48], "face": "(10-14)", "cells_in_the_ending": 1, "outer_planes_before_relaxing": "F₂, Al₂F₂ at 1.0 Å, F₂ at 2.0 Å, F₂ at 2.5 Å", "on_the_relaxed_bare_face": "each element's outermost atom lies at a depth of 0.0 Å for F and 1.5 Å for Al", "note": "The lattice lengths are the unstrained crystal's, and the bare levels the strained film's.", "hse06_gap_eV": 10.75, "r2scan_rvv10_gap_without_spin_orbit_coupling_eV": 9.22, "spin_orbit_coupling_included": false, "bare_ionisation_energy_eV": 14.14, "bare_electron_affinity_eV": 3.4}, "fit": "3 cells of AlF₃(10-14) on 3 of KLuS₂(10-14), with [3-2-1-1] along [20-2-1], in 100.8 Å² and 276 atoms; the film is strained by +2.0% and −0.8% in the plane and −0.6% along its normal", "values": {"valence_offset_eV": -6.28, "conduction_offset_eV": 1.18, "work_of_separation_J_per_m2": 0.74, "shortest_distance_across_A": 2.15, "interface_dipole_eV": 2.55, "alignment": "straddling (type I), with the lower conduction edge in KLuS₂ and the higher valence edge in KLuS₂"}, "standard_errors": {}, "definitions": {"valence_offset_eV": "The film's valence edge less the substrate's.", "conduction_offset_eV": "The film's conduction edge less the substrate's.", "work_of_separation_J_per_m2": "The energy to part the interface into two relaxed slabs, with the film still strained.", "shortest_distance_across_A": "The shortest distance between an atom of the substrate and one of the film.", "interface_dipole_eV": "How far joining raises the film's levels against the substrate's, from where a common vacuum level puts them."}, "search": ["the learned potential PET-MAD, with D3's dispersion, relaxed 48 placings of 3 pairs of endings, and has a work of separation of 0.77 J/m² for this one", "KLuS₂ ends, before relaxing and in one cell of its face, in KLuS, S at 0.4 Å, KLuS at 3.0 Å", "AlF₃ ends, before relaxing and in one cell of its face, in F₂, Al₂F₂ at 1.0 Å, F₂ at 2.0 Å, F₂ at 2.5 Å"], "other_endings": ["in the same DFT with AlF₃ ending in F₂, Al₂F₂ at 1.5 Å, F₂ at 2.5 Å, F₂ at 3.0 Å, which ranks 0.04 J/m² behind: valence offset −6.51 eV, conduction offset +0.95 eV, dipole +2.34 eV and work of separation 0.71 J/m², with a bare ionisation energy of 14.17 eV for AlF₃ and F–Lu nearest across (its joined cell's furthest atom, of F, moved 2.62 Å; less sure, for a rearranged joined cell, a rearranged bare slab and an unsettled relaxation)", "in the same DFT with AlF₃ ending in F, F at 0.5 Å, Al₂F₂ at 1.5 Å, F₂ at 2.5 Å (the cut goes through a plane of F₂, and leaves it partly filled, with F), which ranks 0.11 J/m² behind: valence offset −7.21 eV, conduction offset +0.26 eV, dipole +1.68 eV and work of separation 0.64 J/m², with a bare ionisation energy of 14.20 eV for AlF₃ and F–Lu nearest across (its joined cell's furthest atom, of F, moved 2.33 Å; less sure, for a rearranged joined cell, a rearranged bare slab and an unsettled relaxation)"], "bonding": "shortest distance across 2.15 Å (F–Lu, the film's atom first); contacts within 1.17 times their covalent radii and 0.7 Å of both atoms' shortest: F–Lu 3.0 per nm² at 2.15–2.35 Å, Al–S 2.0 per nm² at 2.38 Å, F–K 4.0 per nm² at 2.44–2.75 Å", "structure": {"cell_A": [[0.0, 8.554, 0.0], [-11.785, 0.0, 0.0], [0.0, 0.0, 53.76]], "symbols": "S K Lu S S K Lu S S K Lu S S K Lu S S K Lu S S K Lu S S K Lu S S K Lu S S K Lu S S K Lu S S K Lu S S K Lu S S K Lu S S K Lu S S K Lu S S K Lu S S K Lu S S K Lu S S K Lu S S K Lu S S K Lu S F F Al Al F F F F F F Al Al F F F F F F Al Al F F F F F F Al Al F F F F F F Al Al F F F F F F Al Al F F F F F F Al Al F F F F F F Al Al F F F F F F Al Al F F F F F F Al Al F F F F F F Al Al F F F F F F Al Al F F F F F F Al Al F F F F F F Al Al F F F F F F Al Al F F F F F F Al Al F F F F F F Al Al F F F F F F Al Al F F F F F F Al Al F F F F F F Al Al F F F F F F Al Al F F F F F F Al Al F F F F F F Al Al F F F F F F Al Al F F F F", "substrate_atoms": 84, "positions_from_the_learned_potential_A": [[-5.89, 0.16, 7.05], [-3.92, 6.21, 7.06], [-3.93, 1.85, 7.48], [-5.89, 3.73, 7.43], [-3.93, 1.95, 10.05], [-5.89, 8.04, 10.11], [-5.89, 3.83, 10.12], [-3.93, 5.65, 10.3], [-5.89, 3.78, 12.83], [-3.93, 1.34, 13.02], [-3.93, 5.62, 13.02], [-5.89, 7.45, 13.21], [-3.93, 5.59, 15.71], [-5.89, 3.14, 15.9], [-5.89, 7.42, 15.9], [-3.93, 0.7, 16.1], [-5.89, 7.39, 18.6], [-3.93, 4.95, 18.79], [-3.93, 0.67, 18.79], [-5.89, 2.5, 18.98], [-3.91, 0.61, 21.45], [-5.92, 6.74, 21.68], [-5.88, 2.44, 21.67], [-3.9, 4.33, 21.86], [-5.79, 2.33, 24.28], [-7.94, 0.02, 25.13], [-7.79, 4.04, 24.52], [-6.02, 5.99, 24.59], [-1.96, 0.16, 7.05], [-11.78, 6.21, 7.06], [-11.78, 1.85, 7.48], [-1.96, 3.73, 7.43], [-11.78, 1.95, 10.05], [-1.96, 8.04, 10.11], [-1.96, 3.83, 10.12], [-11.78, 5.65, 10.3], [-1.96, 3.78, 12.83], [-0.0, 1.34, 13.02], [-0.0, 5.62, 13.02], [-1.96, 7.45, 13.21], [-0.0, 5.59, 15.71], [-1.96, 3.14, 15.9], [-1.96, 7.42, 15.9], [-0.0, 0.7, 16.1], [-1.96, 7.39, 18.6], [-0.0, 4.95, 18.79], [-0.0, 0.67, 18.79], [-1.96, 2.5, 18.98], [-0.02, 0.6, 21.45], [-1.98, 6.74, 21.7], [-1.97, 2.49, 21.73], [-0.0, 4.37, 21.95], [-2.02, 2.41, 24.38], [-3.93, 8.41, 24.54], [-4.04, 4.28, 24.58], [-1.95, 5.94, 25.42], [-9.82, 0.16, 7.05], [-7.85, 6.21, 7.06], [-7.86, 1.85, 7.48], [-9.82, 3.73, 7.43], [-7.85, 1.95, 10.05], [-9.82, 8.04, 10.11], [-9.82, 3.83, 10.12], [-7.86, 5.65, 10.3], [-9.82, 3.78, 12.83], [-7.86, 1.34, 13.02], [-7.86, 5.62, 13.02], [-9.82, 7.45, 13.21], [-7.86, 5.59, 15.71], [-9.82, 3.14, 15.9], [-9.82, 7.42, 15.9], [-7.86, 0.7, 16.1], [-9.82, 7.39, 18.6], [-7.86, 4.95, 18.79], [-7.86, 0.67, 18.79], [-9.82, 2.5, 18.98], [-7.85, 0.61, 21.45], [-9.74, 6.77, 21.85], [-9.82, 2.44, 21.67], [-7.88, 4.27, 21.85], [-9.87, 2.29, 24.22], [-0.16, 8.49, 24.51], [-11.75, 4.08, 24.64], [-9.68, 5.53, 25.53], [-8.71, 0.11, 46.69], [-9.55, 3.6, 46.71], [-10.17, 3.46, 45.19], [-8.26, 0.59, 45.19], [-9.62, 1.75, 45.02], [-6.86, 8.0, 45.12], [-7.23, 1.79, 44.34], [-11.65, 2.93, 44.33], [-9.2, 3.83, 43.75], [-8.86, 8.3, 43.74], [-10.29, 7.84, 42.77], [-0.44, 2.16, 42.78], [-5.78, 0.44, 42.73], [-10.86, 1.0, 42.77], [-11.27, 3.33, 41.81], [-7.79, 1.63, 41.81], [-9.35, 8.21, 41.27], [-8.93, 4.21, 41.28], [-10.35, 3.69, 40.29], [-8.39, 0.84, 40.29], [-9.77, 1.99, 40.27], [-7.01, 8.25, 40.3], [-7.44, 2.02, 39.3], [-11.77, 3.18, 39.3], [-9.43, 4.07, 38.8], [-9.02, 0.05, 38.8], [-10.44, 8.09, 37.81], [-0.62, 2.39, 37.81], [-5.93, 0.68, 37.79], [-11.02, 1.24, 37.82], [-11.45, 3.56, 36.82], [-7.93, 1.87, 36.82], [-9.51, 8.46, 36.32], [-9.1, 4.45, 36.32], [-10.52, 3.93, 35.33], [-8.55, 1.08, 35.33], [-9.93, 2.22, 35.31], [-7.18, 8.48, 35.34], [-7.61, 2.25, 34.34], [-0.15, 3.42, 34.34], [-9.59, 4.3, 33.84], [-9.18, 0.29, 33.84], [-10.6, 8.32, 32.85], [-0.78, 2.62, 32.85], [-6.09, 0.92, 32.83], [-11.18, 1.47, 32.86], [-7.66, 6.66, 31.9], [-8.11, 2.13, 31.88], [-9.69, 0.13, 31.32], [-9.23, 4.7, 31.33], [-10.62, 4.2, 30.36], [-8.72, 1.33, 30.43], [-10.1, 2.47, 30.34], [-7.34, 0.19, 30.4], [-7.84, 2.56, 29.41], [-8.22, 6.45, 29.48], [-9.75, 4.52, 28.78], [-9.25, 0.59, 28.87], [-10.65, 8.53, 28.07], [-8.8, 5.85, 27.79], [-6.35, 1.17, 27.9], [-11.43, 1.59, 28.04], [-7.9, 7.18, 27.18], [-7.74, 2.7, 26.5], [-0.85, 5.81, 46.69], [-1.69, 0.75, 46.71], [-2.31, 0.61, 45.19], [-0.4, 6.29, 45.19], [-1.76, 7.45, 45.02], [-10.79, 5.15, 45.12], [-11.16, 7.49, 44.34], [-3.79, 0.08, 44.33], [-1.35, 0.98, 43.75], [-1.01, 5.44, 43.74], [-2.44, 4.99, 42.77], [-4.37, 7.87, 42.78], [-9.7, 6.14, 42.73], [-3.0, 6.7, 42.77], [-3.41, 0.48, 41.81], [-11.72, 7.33, 41.81], [-1.5, 5.36, 41.27], [-1.07, 1.36, 41.28], [-2.5, 0.84, 40.29], [-0.54, 6.55, 40.29], [-1.92, 7.69, 40.27], [-10.94, 5.4, 40.3], [-11.37, 7.72, 39.3], [-3.92, 0.33, 39.3], [-1.57, 1.22, 38.8], [-1.16, 5.75, 38.8], [-2.58, 5.24, 37.81], [-4.55, 8.09, 37.81], [-9.85, 6.38, 37.79], [-3.17, 6.94, 37.82], [-3.6, 0.71, 36.82], [-0.07, 7.57, 36.82], [-1.65, 5.61, 36.32], [-1.24, 1.6, 36.32], [-2.66, 1.08, 35.33], [-0.7, 6.78, 35.33], [-2.08, 7.93, 35.31], [-11.1, 5.63, 35.34], [-11.53, 7.95, 34.34], [-4.08, 0.56, 34.34], [-1.73, 1.45, 33.84], [-1.32, 5.99, 33.84], [-2.74, 5.47, 32.85], [-4.71, 8.32, 32.85], [-10.02, 6.62, 32.83], [-3.33, 7.18, 32.86], [-11.59, 3.8, 31.85], [-0.23, 7.8, 31.8], [-1.84, 5.81, 31.31], [-1.38, 1.83, 31.31], [-2.82, 1.31, 30.41], [-0.93, 6.97, 30.32], [-2.3, 8.15, 30.33], [-11.3, 5.87, 30.33], [-0.05, 8.19, 29.33], [-0.31, 3.69, 29.45], [-1.97, 1.62, 28.8], [-1.59, 6.26, 28.72], [-2.96, 5.58, 27.62], [-0.9, 2.84, 28.07], [-10.29, 6.82, 28.13], [-3.77, 7.23, 27.65], [-0.09, 3.53, 26.73], [-10.44, 0.06, 26.41], [-4.78, 2.96, 46.69], [-5.62, 6.45, 46.71], [-6.24, 6.31, 45.19], [-4.33, 3.44, 45.19], [-5.69, 4.6, 45.02], [-2.93, 2.3, 45.12], [-3.3, 4.64, 44.34], [-7.72, 5.78, 44.33], [-5.27, 6.68, 43.75], [-4.94, 2.59, 43.74], [-6.36, 2.14, 42.77], [-8.3, 5.02, 42.78], [-1.85, 3.29, 42.73], [-6.93, 3.85, 42.77], [-7.34, 6.19, 41.81], [-3.86, 4.48, 41.81], [-5.43, 2.51, 41.27], [-5.0, 7.06, 41.28], [-6.43, 6.55, 40.29], [-4.46, 3.69, 40.29], [-5.84, 4.84, 40.27], [-3.09, 2.55, 40.3], [-3.52, 4.87, 39.3], [-7.85, 6.03, 39.3], [-5.5, 6.92, 38.8], [-5.09, 2.9, 38.8], [-6.51, 2.39, 37.81], [-8.47, 5.24, 37.81], [-2.0, 3.53, 37.79], [-7.09, 4.09, 37.82], [-7.52, 6.41, 36.82], [-4.0, 4.72, 36.82], [-5.58, 2.76, 36.32], [-5.17, 7.3, 36.32], [-6.59, 6.78, 35.33], [-4.63, 3.93, 35.33], [-6.01, 5.08, 35.31], [-3.25, 2.78, 35.34], [-3.68, 5.1, 34.34], [-8.01, 6.27, 34.34], [-5.66, 7.15, 33.84], [-5.25, 3.14, 33.84], [-6.67, 2.62, 32.85], [-8.64, 5.47, 32.85], [-2.16, 3.77, 32.83], [-7.26, 4.32, 32.86], [-3.75, 0.96, 31.88], [-4.14, 4.97, 31.82], [-5.75, 3.0, 31.32], [-5.33, 7.55, 31.32], [-6.79, 7.01, 30.39], [-4.77, 4.19, 30.33], [-6.15, 5.32, 30.32], [-3.41, 3.01, 30.34], [-3.84, 5.28, 29.24], [-4.26, 0.81, 29.43], [-5.89, 7.41, 28.85], [-5.43, 3.36, 28.79], [-6.91, 2.91, 27.99], [-4.91, 0.05, 28.02], [-2.25, 3.9, 27.84], [-7.39, 4.65, 27.84], [-4.19, 0.91, 26.77], [-4.26, 4.71, 26.77]], "relaxed_positions_A": [[-5.89, 0.16, 7.05], [-3.92, 6.21, 7.06], [-3.93, 1.85, 7.48], [-5.89, 3.73, 7.43], [-3.93, 1.95, 10.05], [-5.89, 8.04, 10.11], [-5.89, 3.83, 10.12], [-3.93, 5.65, 10.3], [-5.89, 3.78, 12.83], [-3.93, 1.34, 13.02], [-3.93, 5.62, 13.02], [-5.89, 7.45, 13.21], [-3.93, 5.59, 15.71], [-5.89, 3.14, 15.9], [-5.89, 7.42, 15.9], [-3.93, 0.7, 16.1], [-5.89, 7.39, 18.6], [-3.93, 4.95, 18.79], [-3.93, 0.67, 18.79], [-5.89, 2.5, 18.98], [-3.9, 0.64, 21.47], [-5.92, 6.74, 21.68], [-5.87, 2.44, 21.66], [-3.9, 4.32, 21.88], [-5.78, 2.33, 24.3], [-7.94, -0.04, 25.03], [-7.79, 4.02, 24.49], [-6.01, 5.97, 24.63], [-1.96, 0.16, 7.05], [-11.78, 6.21, 7.06], [-11.78, 1.85, 7.48], [-1.96, 3.73, 7.43], [-11.78, 1.95, 10.05], [-1.96, 8.04, 10.11], [-1.96, 3.83, 10.12], [-11.78, 5.65, 10.3], [-1.96, 3.78, 12.83], [0.0, 1.34, 13.02], [0.0, 5.62, 13.02], [-1.96, 7.45, 13.21], [0.0, 5.59, 15.71], [-1.96, 3.14, 15.9], [-1.96, 7.42, 15.9], [0.0, 0.7, 16.1], [-1.96, 7.39, 18.6], [0.0, 4.95, 18.79], [0.0, 0.67, 18.79], [-1.96, 2.5, 18.98], [-0.03, 0.62, 21.46], [-1.99, 6.75, 21.67], [-1.97, 2.49, 21.71], [0.0, 4.37, 21.97], [-2.0, 2.43, 24.42], [-3.92, 8.43, 24.52], [-4.04, 4.28, 24.58], [-1.94, 5.96, 25.43], [-9.82, 0.16, 7.05], [-7.85, 6.21, 7.06], [-7.86, 1.85, 7.48], [-9.82, 3.73, 7.43], [-7.85, 1.95, 10.05], [-9.82, 8.04, 10.11], [-9.82, 3.83, 10.12], [-7.86, 5.65, 10.3], [-9.82, 3.78, 12.83], [-7.86, 1.34, 13.02], [-7.86, 5.62, 13.02], [-9.82, 7.45, 13.21], [-7.86, 5.59, 15.71], [-9.82, 3.14, 15.9], [-9.82, 7.42, 15.9], [-7.86, 0.7, 16.1], [-9.82, 7.39, 18.6], [-7.86, 4.95, 18.79], [-7.86, 0.67, 18.79], [-9.82, 2.5, 18.98], [-7.84, 0.63, 21.48], [-9.75, 6.77, 21.77], [-9.82, 2.44, 21.65], [-7.87, 4.25, 21.86], [-9.87, 2.3, 24.23], [-0.14, 8.48, 24.48], [-11.73, 4.09, 24.63], [-9.65, 5.54, 25.52], [-8.72, 0.12, 46.64], [-9.56, 3.61, 46.65], [-10.18, 3.47, 45.14], [-8.27, 0.59, 45.13], [-9.63, 1.76, 44.96], [-6.87, 8.01, 45.07], [-7.24, 1.8, 44.29], [-11.66, 2.94, 44.28], [-9.22, 3.84, 43.7], [-8.88, 8.3, 43.69], [-10.31, 7.85, 42.72], [-0.46, 2.17, 42.72], [-5.79, 0.45, 42.68], [-10.87, 1.01, 42.71], [-11.28, 3.34, 41.75], [-7.81, 1.63, 41.76], [-9.37, 8.22, 41.22], [-8.94, 4.22, 41.22], [-10.37, 3.7, 40.24], [-8.41, 0.85, 40.24], [-9.79, 2.0, 40.22], [-7.03, 8.26, 40.25], [-7.46, 2.02, 39.25], [-11.79, 3.19, 39.25], [-9.44, 4.08, 38.74], [-9.03, 0.06, 38.75], [-10.45, 8.1, 37.76], [-0.63, 2.39, 37.76], [-5.94, 0.69, 37.74], [-11.04, 1.25, 37.77], [-11.47, 3.57, 36.77], [-7.94, 1.88, 36.77], [-9.52, 8.47, 36.26], [-9.11, 4.45, 36.27], [-10.53, 3.94, 35.28], [-8.57, 1.09, 35.28], [-9.95, 2.23, 35.26], [-7.19, 8.49, 35.29], [-7.62, 2.26, 34.29], [-0.16, 3.42, 34.29], [-9.6, 4.31, 33.78], [-9.19, 0.3, 33.79], [-10.61, 8.33, 32.8], [-0.79, 2.63, 32.8], [-6.1, 0.92, 32.78], [-11.2, 1.48, 32.81], [-7.67, 6.66, 31.86], [-8.11, 2.14, 31.83], [-9.68, 0.15, 31.3], [-9.27, 4.69, 31.31], [-10.64, 4.2, 30.29], [-8.72, 1.34, 30.37], [-10.1, 2.47, 30.33], [-7.36, 0.19, 30.37], [-7.84, 2.55, 29.35], [-8.24, 6.43, 29.46], [-9.74, 4.51, 28.76], [-9.3, 0.61, 28.82], [-10.66, 8.51, 27.98], [-8.8, 5.85, 27.72], [-6.33, 1.19, 27.83], [-11.55, 1.5, 27.84], [-7.91, 7.23, 27.19], [-7.76, 2.74, 26.47], [-0.87, 5.82, 46.64], [-1.7, 0.75, 46.65], [-2.33, 0.61, 45.14], [-0.42, 6.3, 45.13], [-1.77, 7.46, 44.96], [-10.8, 5.16, 45.07], [-11.17, 7.5, 44.29], [-3.81, 0.08, 44.28], [-1.36, 0.99, 43.7], [-1.02, 5.45, 43.69], [-2.45, 5.0, 42.72], [-4.39, 7.87, 42.72], [-9.72, 6.15, 42.68], [-3.01, 6.71, 42.71], [-3.43, 0.49, 41.75], [-11.73, 7.34, 41.76], [-1.51, 5.37, 41.22], [-1.09, 1.37, 41.22], [-2.51, 0.85, 40.24], [-0.55, 6.55, 40.24], [-1.93, 7.7, 40.22], [-10.96, 5.41, 40.25], [-11.39, 7.73, 39.25], [-3.93, 0.34, 39.25], [-1.59, 1.22, 38.74], [-1.17, 5.76, 38.75], [-2.59, 5.25, 37.76], [-4.56, 8.1, 37.76], [-9.87, 6.39, 37.74], [-3.18, 6.95, 37.77], [-3.61, 0.72, 36.77], [-0.08, 7.58, 36.77], [-1.67, 5.62, 36.26], [-1.25, 1.6, 36.27], [-2.67, 1.09, 35.28], [-0.71, 6.79, 35.28], [-2.09, 7.93, 35.26], [-11.12, 5.64, 35.29], [-11.55, 7.96, 34.29], [-4.09, 0.57, 34.29], [-1.75, 1.46, 33.78], [-1.34, 6.0, 33.79], [-2.75, 5.48, 32.8], [-4.72, 8.33, 32.8], [-10.03, 6.63, 32.78], [-3.34, 7.18, 32.81], [-11.6, 3.8, 31.81], [-0.24, 7.8, 31.76], [-1.84, 5.83, 31.29], [-1.41, 1.83, 31.29], [-2.84, 1.31, 30.35], [-0.94, 6.98, 30.26], [-2.3, 8.16, 30.3], [-11.33, 5.85, 30.29], [-0.04, 8.21, 29.29], [-0.29, 3.61, 29.38], [-1.99, 1.65, 28.78], [-1.61, 6.27, 28.71], [-2.96, 5.59, 27.56], [-0.92, 2.83, 27.97], [-10.3, 6.81, 28.13], [-3.81, 7.21, 27.62], [-0.07, 3.6, 26.72], [-10.35, 0.01, 26.35], [-4.8, 2.97, 46.64], [-5.63, 6.46, 46.65], [-6.26, 6.32, 45.14], [-4.34, 3.44, 45.13], [-5.7, 4.61, 44.96], [-2.95, 2.3, 45.07], [-3.31, 4.65, 44.29], [-7.73, 5.79, 44.28], [-5.29, 6.69, 43.7], [-4.95, 2.6, 43.69], [-6.38, 2.15, 42.72], [-8.31, 5.02, 42.72], [-1.86, 3.3, 42.68], [-6.94, 3.86, 42.71], [-7.35, 6.19, 41.75], [-3.88, 4.49, 41.76], [-5.44, 2.52, 41.22], [-5.01, 7.07, 41.22], [-6.44, 6.55, 40.24], [-4.48, 3.7, 40.24], [-5.86, 4.85, 40.22], [-3.1, 2.55, 40.25], [-3.53, 4.88, 39.25], [-7.86, 6.04, 39.25], [-5.51, 6.93, 38.74], [-5.1, 2.91, 38.75], [-6.52, 2.39, 37.76], [-8.49, 5.25, 37.76], [-2.01, 3.54, 37.74], [-7.11, 4.1, 37.77], [-7.54, 6.42, 36.77], [-4.01, 4.73, 36.77], [-5.6, 2.77, 36.26], [-5.18, 7.31, 36.27], [-6.6, 6.79, 35.28], [-4.64, 3.94, 35.28], [-6.02, 5.08, 35.26], [-3.26, 2.79, 35.29], [-3.69, 5.11, 34.29], [-8.02, 6.27, 34.29], [-5.68, 7.16, 33.78], [-5.26, 3.15, 33.79], [-6.68, 2.63, 32.8], [-8.65, 5.48, 32.8], [-2.17, 3.77, 32.78], [-7.27, 4.33, 32.81], [-3.75, 0.96, 31.85], [-4.16, 4.97, 31.78], [-5.76, 3.02, 31.29], [-5.36, 7.56, 31.3], [-6.81, 7.01, 30.32], [-4.78, 4.19, 30.27], [-6.15, 5.33, 30.3], [-3.43, 3.0, 30.33], [-3.84, 5.27, 29.21], [-4.28, 0.79, 29.41], [-5.9, 7.43, 28.83], [-5.43, 3.35, 28.77], [-6.9, 2.93, 27.92], [-4.91, 0.05, 27.96], [-2.26, 3.92, 27.84], [-7.38, 4.66, 27.84], [-4.12, 0.93, 26.77], [-4.25, 4.68, 26.73]], "largest_force_eV_per_A": 0.116}, "notes_on_the_results": {"warnings": ["The joined cell has rearranged, moving an atom of F in AlF₃ by 2.0 Å, and another search could end elsewhere.", "Relaxation hadn't settled in the joined cell (0.12 eV/Å)."]}, "run_times": ["structure search with the learned potential PET-MAD and D3 (276 atoms): 2,238 s on 16 vCPUs (AMD EPYC).", "r²SCAN+rVV10 potentials and edges of a bulk crystal in our DFT code (4 atoms): 3 s on 16 vCPUs (AMD EPYC).", "HSE06 band edges of a bulk crystal in our DFT code (4 atoms): 24 s on 16 vCPUs (AMD EPYC).", "r²SCAN+rVV10 potentials and edges of a bulk crystal in our DFT code (8 atoms): 9 s on 16 vCPUs (AMD EPYC).", "HSE06 band edges of a bulk crystal in our DFT code (8 atoms): 10 s on 16 vCPUs (Intel Xeon).", "r²SCAN+rVV10 relaxation of a slab in our DFT code, 10 runs (84 to 276 atoms): 211 to 6,665 s each on 16 vCPUs (Intel Xeon).", "r²SCAN+rVV10 single point of a slab in our DFT code, 3 runs (276 atoms): 435 to 642 s each on 60 vCPUs (Intel Xeon).", "r²SCAN+rVV10 single point of a slab in our DFT code (84 atoms): 183 s on 16 vCPUs (Intel Xeon).", "r²SCAN+rVV10 relaxation of a slab in our DFT code, 3 runs (192 atoms): 434 to 577 s each on 16 vCPUs (Intel Xeon).", "r²SCAN+rVV10 single point of a slab in our DFT code, 3 runs (192 atoms): 96 to 155 s each on 16 vCPUs (Intel Xeon)."]}